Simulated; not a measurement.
{"material": "Fm-3m Pt(110) on F-43m VFeSb(110)", "family": "metals on semiconductors and insulators", "design": {"substrate": "VFeSb", "film": "Pt", "fit": 1}, "method": "One abrupt interface between two stoichiometric slabs in vacuum, at 0 K, with the film strained to the substrate. Indices are on the axes of each space group's standard setting. Each crystal was relaxed beforehand in r²SCAN+rVV10 in VASP. The learned potential PET-MAD ranked its faces and endings, and with D3 chose the arrangement, and but for magnetic metals and some other magnets set the film's thinning and inner displacements and each slab's far face, which DFT holds as they are. r²SCAN+rVV10 in our DFT code (PAW, 480 eV, dipole correction) relaxed up to 6 Å on each side of the interface, and the same atoms of each slab alone, for up to three pairs of endings. The values are those of the pair with the highest work of separation less the cost of its two cuts, which is the potential's less what the bare slabs gain in DFT. Band edges are those of the unstrained bulk crystals in HSE06, plus any spin–orbit shift from r²SCAN in VASP, lined up by the atoms' potentials in each slab's middle, and followed to the interface along any field there.", "check_against_measurements": {"summary": "The barriers were compared with published measurements on 249 pairs, whatever face was measured and with a pair's two barriers related by its measured gap, and were 0.45 eV off for electrons and 0.53 for holes (root mean square), with the largest misses on wide gaps. Their differences between two substrates under one metal beat predicting none, though for electrons only narrowly without the gaps of over 5 eV, but those between two metals on one substrate didn't: they were 0.44 eV off against 0.38, though 70% of those measured at 0.2 eV or more had the right sign. The works were compared with those of 62 pairs, mostly from liquid drops on ceramics or glass and then raised by 28% (the median by which the solid metals' calculated surface energies exceed their liquids' measured surface tensions), and were 0.76 J/m² too high on average, most of all on nitrides, SiC and diamond, and their differences were worse than predicting none (1.04 against 0.54 J/m²). The dipole is unchecked. Where two metals' barriers were calculated to differ by 0.65 eV or more, the measured difference was typically a third of that, so a ranking of metals is the calculation's, and may not hold in real contacts. The 25 electron barriers that were calculated at 0.6 eV or less, with 1.5 eV or more for holes, were 0.5 eV too low on average. About a fifth of the library was added after this comparison: most of its magnets, ordered alloys and semimetals, every crystal of over 24 atoms, and those with Pr, Nd or a noble gas. Eleven electron barriers with those metals, seven of them Cr's, were then 0.77 eV off, or 0.43 without Cr on BN, which was 2.2 eV too low. Three more were stopped unfinished.", "properties": {"electron barrier": {"bar": "missed, with an error in a change of substrate of 0.63 eV, against a bar of 0.40 and 1.31 for predicting no change", "least_change_taken_as_resolved": "0.65 eV"}, "hole barrier": {"bar": "missed, with an error in a change of substrate of 0.80 eV, against a bar of 0.40 and 1.71 for predicting no change", "least_change_taken_as_resolved": "0.8 eV"}}, "failed": {"a barrier's change between two metals on one substrate": "an error of 0.44 eV, against a bar of 0.40 and 0.38 for predicting no change", "work of separation": "an error in a change of 1.04 J/m², against a bar of 0.45 and 0.54 for predicting no change"}}, "known_limit": "Against measurements of liquid metals on crystals with a gap, this method's works of separation did worse than predicting no change. They are those of ideal, clean faces, and can be many times the measured ones, above all on diamond, SiC and nitrides. Our DFT code often warns that a k-mesh, which is shifted off Γ, lacks the crystal's symmetry. For 107 bulk crystals with that warning, the HSE06 gaps were within 0.1 eV of VASP's. Its effect on the slabs is untested.", "warnings": ["Nothing tests how far the two crystals would react in time, or whether this interface could be grown. Other faces, endings or oxygen contents can give very different values."], "caution": "Some of these results are doubtful; see the notes after them.", "substrate": {"formula": "VFeSb", "space_group": "F-43m", "lattice_lengths_A": [5.738, 5.738, 5.738], "face": "(110)", "cells_in_the_ending": 1, "outer_planes_before_relaxing": "VFeSb, VFeSb at 2.0 Å", "on_the_relaxed_bare_face": "each element's outermost atom lies at a depth of 0.0 Å for Sb, 0.4 Å for Fe and 0.5 Å for V", "hse06_gap_eV": 1.44, "r2scan_rvv10_gap_without_spin_orbit_coupling_eV": 0.6, "spin_orbit_coupling_included": true, "bare_ionisation_energy_eV": 4.92, "bare_electron_affinity_eV": 3.48}, "film": {"formula": "Pt", "space_group": "Fm-3m", "lattice_lengths_A": [3.935, 3.935, 3.935], "face": "(110)", "cells_in_the_ending": 1, "outer_planes_before_relaxing": "Pt, Pt at 1.4 Å, Pt at 2.8 Å", "note": "The lattice lengths are the unstrained crystal's, and the bare levels the strained film's.", "bare_work_function_eV": 5.46}, "fit": "2 cells of Pt(110) on 1 of VFeSb(110), with [001] along [1-10], in 23.3 Å² and 51 atoms; the film is strained by +3.1% and +3.1% in the plane and −2.7% along its normal", "values": {"electron_barrier_eV": 0.88, "hole_barrier_eV": 0.56, "work_of_separation_J_per_m2": 4.15, "shortest_distance_across_A": 2.47, "interface_dipole_eV": 1.09}, "standard_errors": {}, "definitions": {"electron_barrier_eV": "The substrate's conduction edge less the Fermi level.", "hole_barrier_eV": "The Fermi level less the substrate's valence edge.", "work_of_separation_J_per_m2": "The energy to part the interface into two relaxed slabs, with the film still strained.", "shortest_distance_across_A": "The shortest distance between an atom of the substrate and one of the film.", "interface_dipole_eV": "How far joining raises the film's levels against the substrate's, from where a common vacuum level puts them."}, "search": ["the learned potential PET-MAD, with D3's dispersion, relaxed 32 placings, and has a work of separation of 4.27 J/m² for this one", "VFeSb ends, before relaxing and in one cell of its face, in VFeSb, VFeSb at 2.0 Å"], "other_endings": [], "bonding": "shortest distance across 2.47 Å (Pt–Fe, the film's atom first); contacts within 1.17 times their covalent radii and 0.7 Å of both atoms' shortest: Pt–Fe 8.6 per nm² at 2.47–2.53 Å, Pt–V 12.9 per nm² at 2.67–3.32 Å, Pt–Sb 8.6 per nm² at 2.70 Å", "structure": {"cell_A": [[4.058, 0.0, 0.0], [0.0, 5.738, 0.0], [0.0, 0.0, 46.08]], "symbols": "V Fe Sb V Fe Sb V Fe Sb V Fe Sb V Fe Sb V Fe Sb V Fe Sb V Fe Sb V Fe Sb V Fe Sb V Fe Sb Pt Pt Pt Pt Pt Pt Pt Pt Pt Pt Pt Pt Pt Pt Pt Pt Pt Pt", "substrate_atoms": 33, "positions_from_the_learned_potential_A": [[4.06, 5.59, 7.02], [2.03, 4.2, 7.02], [4.06, 2.68, 6.6], [2.03, 2.85, 8.72], [4.06, 1.35, 8.8], [2.03, 5.71, 8.93], [0.0, 5.7, 10.92], [2.03, 4.27, 10.93], [4.06, 2.83, 10.82], [2.03, 2.87, 12.9], [0.0, 1.43, 12.9], [2.03, 0.0, 12.9], [0.0, 0.0, 14.93], [2.03, 4.3, 14.93], [0.0, 2.87, 14.93], [2.03, 2.87, 16.95], [0.0, 1.43, 16.95], [2.03, 0.0, 16.95], [0.0, 0.0, 18.98], [2.03, 4.3, 18.98], [0.0, 2.87, 18.98], [2.03, 2.87, 21.01], [0.0, 1.43, 21.01], [2.03, 0.0, 21.01], [0.0, 5.7, 23.02], [2.03, 4.27, 22.98], [0.0, 2.82, 23.07], [2.03, 2.83, 25.08], [4.05, 1.34, 25.09], [2.03, 5.69, 25.02], [4.06, 5.51, 27.13], [2.03, 4.13, 26.88], [0.0, 2.63, 27.19], [2.04, 2.81, 39.48], [0.01, 4.25, 38.41], [2.03, 5.68, 36.89], [0.0, 4.25, 35.58], [2.03, 2.81, 34.25], [0.0, 4.25, 32.88], [2.03, 2.81, 31.58], [4.06, 4.25, 30.15], [2.03, 2.75, 28.93], [2.04, 5.68, 39.48], [0.01, 1.38, 38.41], [2.03, 2.81, 36.89], [0.0, 1.38, 35.58], [2.03, 5.68, 34.25], [0.0, 1.37, 32.88], [2.03, 5.67, 31.52], [4.06, 1.33, 30.16], [2.03, 5.73, 28.78]], "relaxed_positions_A": [[4.06, 5.59, 7.02], [2.03, 4.2, 7.02], [4.06, 2.68, 6.6], [2.03, 2.85, 8.72], [4.06, 1.35, 8.8], [2.03, 5.71, 8.93], [0.0, 5.7, 10.92], [2.03, 4.27, 10.93], [4.06, 2.83, 10.82], [2.03, 2.87, 12.9], [0.0, 1.43, 12.9], [2.03, 0.0, 12.9], [0.0, 0.0, 14.93], [2.03, 4.3, 14.93], [0.0, 2.87, 14.93], [2.03, 2.87, 16.95], [0.0, 1.43, 16.95], [2.03, 0.0, 16.95], [0.0, 0.0, 18.98], [2.03, 4.3, 18.98], [0.0, 2.87, 18.98], [2.03, 2.87, 21.01], [0.0, 1.43, 21.01], [2.03, 0.0, 21.01], [0.0, 5.72, 23.02], [2.03, 4.3, 23.02], [0.0, 2.84, 23.06], [2.03, 2.89, 25.07], [4.06, 1.41, 25.12], [2.03, 5.76, 25.02], [4.06, 5.58, 27.14], [2.03, 4.22, 26.91], [0.0, 2.76, 27.16], [2.04, 2.84, 39.51], [0.01, 4.28, 38.44], [2.03, 5.71, 36.92], [0.0, 4.28, 35.6], [2.03, 2.84, 34.27], [0.0, 4.29, 32.9], [2.03, 2.84, 31.6], [4.06, 4.25, 30.18], [2.03, 2.72, 28.94], [2.04, 5.71, 39.51], [0.01, 1.41, 38.44], [2.03, 2.84, 36.92], [0.0, 1.41, 35.6], [2.03, 5.71, 34.27], [0.0, 1.42, 32.91], [2.03, 5.7, 31.57], [4.06, 1.34, 30.22], [2.03, 5.73, 28.87]], "largest_force_eV_per_A": 0.066}, "notes_on_the_results": {"warnings": ["Alone, the slab of VFeSb has states deep in its gap, as a face that isn't fully reconstructed does. Its bare levels, the dipole and the work may therefore be far from a real surface's, and so may the line-up where the crystals hardly bond."]}, "run_times": ["structure search with the learned potential PET-MAD and D3 (51 atoms): 86 s on 16 vCPUs (Intel Xeon).", "r²SCAN+rVV10 potentials and edges of a bulk crystal in our DFT code (3 atoms): 7 s on 16 vCPUs (Intel Xeon).", "HSE06 band edges of a bulk crystal in our DFT code (3 atoms): 13 s on 16 vCPUs (AMD EPYC).", "r²SCAN+rVV10 relaxation of a slab in our DFT code, 3 runs (18 to 51 atoms): 27 to 189 s each on 16 vCPUs (AMD EPYC).", "r²SCAN+rVV10 single point of a slab in our DFT code, 3 runs (18 to 51 atoms): 28 to 190 s each on 16 vCPUs (AMD EPYC)."]}